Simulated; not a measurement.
{"reaction": "MoF5 + AlH3 → MoHF4 + AlH2F", "what": "Exchange of ligands in the gas: F on Mo changes places with H on the Al of AlH3.", "about": "One reaction of two uncharged molecules in the gas. The first is a precursor for atomic layer or chemical vapour deposition, a fragment of one or the product of its earlier exchanges, and the other a co-reactant, etchant, by-product or radical that it may meet. Such reactions run where doses overlap, and are only analogues of those on a surface. The reaction was listed by rule, so the same pair may react faster in another way, and its molecules may never have been made. Each is taken as a monomer, though some, such as BH3 and many of Al's, dimerise. Formulas show which atoms are joined, and no multiple bonds.", "method": {"program": "PySCF 2.15.1, in Gaussian basis sets with density fitting. Elements beyond Kr have scalar-relativistic core potentials, and lighter ones no relativity.", "search": "The learned potential OrbMol-v2 searched each molecule's shapes, conformers and spins. It sought the path from random guesses with the bonds half made, and by drawing the free molecules together, and followed each saddle down on both sides. Isomers of one complex are taken to interconvert freely.", "structures": "The lowest few forms of each molecule and the lowest path's saddles were relaxed in ωB97X-D3(BJ), in def2-TZVP with def2-SVP on C and H. So were that path's intermediates, and the reactants' complex and the deepest one where the potential binds them by over 34 kJ/mol, in one whole spin. That functional also gave the harmonic vibrations (by finite differences), the dipoles, the Mayer bond orders and the Hirshfeld charges, whose free atoms are spherical, spin-restricted Hartree–Fock ones.", "energies": "Single points on those structures in def2-TZVPD, with no counterpoise correction. ωB97M-V is the main method, and each molecule has the spin that is lowest in it. Open shells are unrestricted, and so is a singlet saddle, pair's complex or molecule with a partly filled d shell, where ωB97X-D3(BJ) finds that lower. Those states were tested for stability only in that functional, from which the others start. The d⁰ molecules of Cr, Ru and Os were tested too, unless a doubt says otherwise, but are taken as open shells only where all four functionals prefer that by 8 kJ/mol or more, since exact exchange favours it. Other singlet molecules are restricted and untested. r²SCAN has no exact exchange, and usually puts barriers too low. Spin–orbit coupling is left out, but for the levels of free O, OH and halogen atoms, which are from separate first-order PBE0 runs in our DFT code.", "CCSD(T)": "On restricted Hartree–Fock orbitals with a frozen core, in def2-TZVPP, plus MP2's change on going to def2-QZVPP. It isn't extrapolated to a complete basis. Transition metals' outer s and p shells, and the d shells of Ga to Br and In to I, are correlated in these valence bases with no counterpoise correction, which overbinds their saddles and complexes (by up to 26 kJ/mol, or 39%, in a few tests in MP2).", "thermal_terms": "Ideal gases at 1 bar, of rigid rotors with unscaled harmonic vibrations, each in one conformer. The entropy of modes under about 100 cm⁻¹ is damped by Grimme's formula. All the methods share these terms.", "rates": "Transition-state theory from the free reactants over each saddle, with Eckart's tunnelling. That is in series with their meeting, as hard spheres 5 Å across, and with the products' parting, by detailed balance with such a meeting (or for a single product, with its falling apart at kT/h). They're forward rates, in the limit of high pressure, with any complex in a steady state. An error of 10 kJ/mol changes one eightfold at 300 °C. The shared entropies' error can be tenfold too, and isn't in the spread."}, "known_errors": ["Against measurements on small molecules, ωB97M-V missed three of our five marks. Its reaction enthalpies are off by 7 kJ/mol on average (8%) in 27 cases with no transition metal, which passed, and by 20 (24%) in 14 with one, which missed. Its 16 rates of abstraction are off threefold on average, which passed. Its 12 other rates are off twentyfold, and their changes between like cases by 106%, which missed. The worst are its only two of transition metals: Ti(NMe2)4 with NH3 is ten million times too slow, for no known reason, and Fe(CO)4 with H2, which changes spin, 20,000 times too fast. Its 20 activation energies are off by 7 kJ/mol (42%), which missed. In that order CCSD(T), which lacks that Ti case, is off by 6%, 16%, elevenfold, eightfold and 21%. Four more cases have no calculated rate. Nearly all the rates are of silanes and germanes, and none is of Mo, W, Ru, Rh or Ir, nor of an exchange between centres, a silylation, an addition to an oxo or a transfer of O.", "In 47 random cases with a rate, most of them small, a separate search from other random starts gave one over ten times higher in 1 (2%), by 300,000 times, and over ten times lower in 2.", "DFT refines only the potential's lowest saddle for a stage, unless that fails. "], "molecules": {"MoF5": {"spin": "doublet", "reacting_bonds": ["Mo–F 1.81 Å, order 0.96"], "charges_e": ["Mo +1.08"], "dipole_D": 0.73, "symmetry_number": 2}, "AlH3": {"spin": "singlet", "reacting_bonds": ["Al–H 1.59 Å, order 0.95"], "charges_e": ["Al +0.49"], "dipole_D": 0.0, "symmetry_number": 6}, "MoHF4": {"spin": "doublet", "reacting_bonds": ["Mo–H 1.65 Å, order 0.97"], "charges_e": ["Mo +0.96"], "dipole_D": 0.42, "symmetry_number": 2}, "AlH2F": {"spin": "singlet", "reacting_bonds": ["Al–F 1.66 Å, order 1.08"], "charges_e": ["Al +0.61"], "dipole_D": 1.37, "symmetry_number": 2}}, "reaction_enthalpy_at_298_K_kJ_mol": {"ωB97M-V": -102.3, "PW6B95-D3(BJ)": -99.1, "PBE0-D3(BJ)": -94.6, "r²SCAN-D4": -86.7, "CCSD(T)": -108.4, "range": "21.7 kJ/mol, 22% of their mean size", "signs": "agree"}, "of_which_zero_point_kJ_mol": 6.1, "reaction_entropy_at_298_K_J_mol_K": 10.4, "ωB97M-V_reaction_free_energy_at_1_bar_kJ_mol": {"100 °C": -106.5, "200 °C": -108.0, "300 °C": -109.5, "400 °C": -111.0}, "paths": [{"whole_spin": "doublet", "tries": 64, "path": "The lowest found. A lower one may exist.", "stages": [{"no_barrier": "On the potential the free reactants can fall together into the products' complex with no barrier. ωB97X-D3(BJ) single points at 20 places on that approach, from +5 to -233 kJ/mol over those molecules in their lowest spins, show none over 4 kJ/mol, though one between two of them wouldn't show, and that functional and basis tend to bind more than ωB97M-V does."}], "lowest_complexes_found": [{"what": "the products' complex", "enthalpy_over_the_free_reactants_at_298_K_kJ_mol": {"ωB97M-V": -267.2, "PW6B95-D3(BJ)": -267.1, "PBE0-D3(BJ)": -258.9, "r²SCAN-D4": -254.8, "range": "12.4 kJ/mol, 5% of their mean size", "signs": "agree"}, "entropy_at_298_K_J_mol_K": -147.6, "parting": ["Mo–F 3.82 Å, order 0.00", "Al–H 2.69 Å, order 0.00"], "forming": ["Mo–H 1.65 Å, order 0.94", "Al–F 1.65 Å, order 1.11"], "other_bonds_between_the_two": ["Mo–Al 2.86 Å, order 0.25", "Mo–H 1.74 Å, order 0.67", "F–Al 1.75 Å, order 0.73"], "charge_on_the_first_reactants_atoms_e": -0.3, "spin_on_them": 0.99}]}], "rates": {"no_saddle": "The methods enter only by the reaction's free energy, so their agreement says nothing of the rate's error.", "°C": [100, 200, 300, 400], "log10_rate_constant_cm3_per_molecule_and_s": {"hard spheres": [-9.4, -9.3, -9.3, -9.2]}, "ωB97M-V_log10_chance_per_collision": [0.0, 0.0, 0.0, 0.0], "ωB97M-V_limited_at_300_°C_by": "the reactants' meeting, so this is only a ceiling, and the need to line up can make the real rate far lower"}, "doubts": ["Some of these results are doubtful; see the notes after them."], "notes_on_the_results": {"doubts": ["At 100 °C and 1 bar a complex's free energy in ωB97M-V is 105 kJ/mol under both the free reactants' and the products'. So once collisions have cooled it the pair can be held there, and the products may come far more slowly than this rate, which counts only free reactants."]}, "run_times": ["search over shapes, conformers and spins, with the learned potential OrbMol-v2, 4 runs (4 to 6 atoms): 10 to 21 s each on 4 vCPUs (AMD EPYC, Intel Xeon).", "ωB97X-D3(BJ) relaxations and vibrations, and single points in four functionals, in PySCF, 2 runs (6 atoms): 750 to 1,001 s each on 16 vCPUs (AMD EPYC, Intel Xeon).", "ωB97X-D3(BJ) relaxations and vibrations, and single points in four functionals, in PySCF, 2 runs (4 atoms): 15 to 22 s each on 4 vCPUs (AMD EPYC).", "search for a reaction's path, with the learned potential OrbMol-v2 (10 atoms): 215 s on 16 vCPUs (AMD EPYC).", "ωB97X-D3(BJ) single points along a path, in PySCF (10 atoms): 1,074 s on 8 vCPUs (AMD EPYC).", "ωB97X-D3(BJ) relaxation of a complex, its vibrations, and single points in four functionals, in PySCF (10 atoms): 844 s on 8 vCPUs (AMD EPYC).", "CCSD(T) in a triple-zeta basis, and MP2 in that and a quadruple-zeta one, in PySCF, 2 runs (6 atoms): 1,092 to 2,412 s each on 16 vCPUs (AMD EPYC).", "CCSD(T) in a triple-zeta basis, and MP2 in that and a quadruple-zeta one, in PySCF, 2 runs (4 atoms): 7 to 49 s each on 4 vCPUs (AMD EPYC)."]}